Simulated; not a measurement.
{"formula": "Sr5Sn2As", "space_group": "I4/mcm", "property": "magnetic ground state among collinear orders", "method": {"name": "r²SCAN", "program": "dft", "known_error": "On insulators without a U in our tests, it told rightly whether a magnet has a net moment or is an antiferromagnet in 124 of 135, missed measured ordered moments by 0.4 μB on average, and gave an order to 9 of 22 that really have none. Its competing phases and elements may have used any of our builds. Put on one zero, their energies agreed within 0.13 meV per atom in nine of ten, but about one magnetic run in fifty ended in another state."}, "notes": ["The moments are spins alone, and a site's is that within a sphere whose radius is about 0.4 of its atom's shortest bond.", "A label such as Sr2 counts that element's sites, in the structure's order.", "The values leave out spin–orbit coupling."], "caution": "Some of these results are doubtful; see the notes after them.", "values": {"magnetic_order": "antiferromagnetic", "kind_of_order_is_decided_in_this_method": true, "net_moment_μB_per_formula_unit": 0.0, "site_moments_μB": {"Sr2": [0.04, -0.04], "As": [0.03, -0.03]}, "list_of_orders": [{"order": "the ground state's order (spins opposed in none of the Sr2–Sr2 pairs at 3.72 Å and all at 4.64 Å)", "energy_meV_per_magnetic_atom": -5.9}, {"order": "spins opposed in half of the Sr2–Sr2 pairs at 3.72 Å and half at 4.64 Å", "energy_meV_per_magnetic_atom": -3.9}, {"order": "spins opposed in all of the Sr2–Sr2 pairs at 3.72 Å and all at 4.64 Å", "energy_meV_per_magnetic_atom": -3.2}, {"order": "parallel spins", "energy_meV_per_magnetic_atom": 0}]}, "structure": {"cell": {"a": 8.507, "c": 15.674}, "sites": [["Sr", "4c", 0, 0, 0], ["Sr", "16l", 0.1722, 0.6722, 0.1478], ["Sn", "8h", 0.3779, 0.8779, 0], ["As", "4a", 0, 0, 0.25]], "relaxed_in": "r²SCAN", "starting_structure": "a guess, made by putting other elements into a known structure and scaling its cell"}, "ground_state": {"method": "r²SCAN", "program": "dft", "energy_above_hull_meV_per_atom": 78}, "notes_on_the_results": {"notes": ["By their coarse meshes of k-points, the list's energies can be several meV off.", "Spins are parallel out to 4.45 Å, and opposed in all of the Sr2–Sr2 pairs at 4.63 Å and in none of the As–As pairs at 6.02 Å. Each spin is spread over several atoms or lies between them. The spin density's absolute value adds up to 0.90 μB per formula unit, and the moments within atomic spheres, without their signs, to 0.21. The state that counts as parallel spins has a net moment of 0.95 μB per formula unit.", "This is the lowest state found from 15 collinear starts. The list's distances and energies, per magnetic atom, are from rougher runs with fewer k-points, on the structure relaxed from parallel spins. With the two compared states relaxed and with the full k-points, this state lies 6.0 meV per magnetic atom below parallel spins. Most of the moment lies outside the spheres of the atoms that count as magnetic, so these energies aren't couplings between those atoms' spins. The list leaves out the starts that lost their opposed spins, or that were compared only on other k-points. In the list, the state at 0 is a metal. The atoms that count as magnetic here are 4/5 of the Sr and all of the As."]}}